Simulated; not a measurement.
{"reaction": "InF3 + SiHCl3 → In(SiCl3)F2 + HF", "what": "Silylation in the gas: the SiCl3 of SiHCl3 takes the place of F on In, and that leaves with its H.", "about": "One reaction of two uncharged molecules in the gas. The first is a precursor for atomic layer or chemical vapour deposition, a fragment of one or the product of its earlier exchanges, and the other a co-reactant, etchant, by-product or radical that it may meet. Such reactions run where doses overlap, and are only analogues of those on a surface. The reaction was listed by rule, so the same pair may react faster in another way, and its molecules may never have been made. Each is taken as a monomer, though some, such as BH3 and many of Al's, dimerise. Formulas show which atoms are joined, and no multiple bonds.", "method": {"program": "PySCF 2.15.1, in Gaussian basis sets with density fitting. Elements beyond Kr have scalar-relativistic core potentials, and lighter ones no relativity.", "search": "The learned potential OrbMol-v2 searched each molecule's shapes, conformers and spins. It sought the path from random guesses with the bonds half made, and by drawing the free molecules together, and followed each saddle down on both sides. Isomers of one complex are taken to interconvert freely.", "structures": "The lowest few forms of each molecule and the lowest path's saddles were relaxed in ωB97X-D3(BJ), in def2-TZVP with def2-SVP on C and H. So were that path's intermediates, and the reactants' complex and the deepest one where the potential binds them by over 34 kJ/mol, in one whole spin. That functional also gave the harmonic vibrations (by finite differences), the dipoles, the Mayer bond orders and the Hirshfeld charges, whose free atoms are spherical, spin-restricted Hartree–Fock ones.", "energies": "Single points on those structures in def2-TZVPD, with no counterpoise correction. ωB97M-V is the main method, and each molecule has the spin that is lowest in it. Open shells are unrestricted, and so is a singlet saddle, pair's complex or molecule with a partly filled d shell, where ωB97X-D3(BJ) finds that lower. Those states were tested for stability only in that functional, from which the others start. The d⁰ molecules of Cr, Ru and Os were tested too, unless a doubt says otherwise, but are taken as open shells only where all four functionals prefer that by 8 kJ/mol or more, since exact exchange favours it. Other singlet molecules are restricted and untested. r²SCAN has no exact exchange, and usually puts barriers too low. Spin–orbit coupling is left out, but for the levels of free O, OH and halogen atoms, which are from separate first-order PBE0 runs in our DFT code.", "CCSD(T)": "On restricted Hartree–Fock orbitals with a frozen core, in def2-TZVPP, plus MP2's change on going to def2-QZVPP. It isn't extrapolated to a complete basis. Transition metals' outer s and p shells, and the d shells of Ga to Br and In to I, are correlated in these valence bases with no counterpoise correction, which overbinds their saddles and complexes (by up to 26 kJ/mol, or 39%, in a few tests in MP2).", "thermal_terms": "Ideal gases at 1 bar, of rigid rotors with unscaled harmonic vibrations, each in one conformer. The entropy of modes under about 100 cm⁻¹ is damped by Grimme's formula. All the methods share these terms.", "rates": "Transition-state theory from the free reactants over each saddle, with Eckart's tunnelling. That is in series with their meeting, as hard spheres 5 Å across, and with the products' parting, by detailed balance with such a meeting (or for a single product, with its falling apart at kT/h). They're forward rates, in the limit of high pressure, with any complex in a steady state. An error of 10 kJ/mol changes one eightfold at 300 °C. The shared entropies' error can be tenfold too, and isn't in the spread."}, "known_errors": ["Against measurements on small molecules, ωB97M-V missed three of our five marks. Its reaction enthalpies are off by 7 kJ/mol on average (8%) in 27 cases with no transition metal, which passed, and by 20 (24%) in 14 with one, which missed. Its 16 rates of abstraction are off threefold on average, which passed. Its 12 other rates are off twentyfold, and their changes between like cases by 106%, which missed. The worst are its only two of transition metals: Ti(NMe2)4 with NH3 is ten million times too slow, for no known reason, and Fe(CO)4 with H2, which changes spin, 20,000 times too fast. Its 20 activation energies are off by 7 kJ/mol (42%), which missed. In that order CCSD(T), which lacks that Ti case, is off by 6%, 16%, elevenfold, eightfold and 21%. Four more cases have no calculated rate. Nearly all the rates are of silanes and germanes, and none is of Mo, W, Ru, Rh or Ir, nor of an exchange between centres, a silylation, an addition to an oxo or a transfer of O.", "In 47 random cases with a rate, most of them small, a separate search from other random starts gave one over ten times higher in 1 (2%), by 300,000 times, and over ten times lower in 2.", "DFT refines only the potential's lowest saddle for a stage, unless that fails. "], "molecules": {"InF3": {"spin": "singlet", "reacting_bonds": ["In–F 1.92 Å, order 0.91"], "charges_e": ["In +0.99"], "dipole_D": 0.01, "symmetry_number": 6}, "SiHCl3": {"spin": "singlet", "reacting_bonds": ["H–Si 1.47 Å, order 0.94"], "dipole_D": 0.83, "symmetry_number": 3}, "In(SiCl3)F2": {"spin": "singlet", "reacting_bonds": ["In–Si 2.51 Å, order 0.89"], "charges_e": ["In +0.68"], "dipole_D": 3.48, "symmetry_number": 2}, "HF": {"spin": "singlet", "reacting_bonds": ["H–F 0.93 Å, order 0.97"], "dipole_D": 1.9, "symmetry_number": 1}}, "reaction_enthalpy_at_298_K_kJ_mol": {"ωB97M-V": 0.1, "PW6B95-D3(BJ)": -7.3, "PBE0-D3(BJ)": -14.0, "r²SCAN-D4": 0.3, "CCSD(T)": 0.4, "range": "14.4 kJ/mol, of values near zero", "signs": "too near zero to tell"}, "of_which_zero_point_kJ_mol": -1.2, "reaction_entropy_at_298_K_J_mol_K": -10.1, "ωB97M-V_reaction_free_energy_at_1_bar_kJ_mol": {"100 °C": 4.8, "200 °C": 7.0, "300 °C": 9.2, "400 °C": 11.4}, "paths": [{"whole_spin": "singlet", "tries": 240, "path": "The lowest found. A lower one may exist.", "stages": [{"saddle_between": "the reactants' complex and the products' complex, by descents in DFT", "imaginary_mode_cm-1": "443i", "enthalpy_over_the_free_reactants_at_298_K_kJ_mol": {"ωB97M-V": 85.2, "PW6B95-D3(BJ)": 80.2, "PBE0-D3(BJ)": 69.4, "r²SCAN-D4": 68.5, "CCSD(T)": 88.0, "range": "19.5 kJ/mol, 25% of their mean size", "signs": "agree"}, "of_which_zero_point_kJ_mol": -4.6, "entropy_at_298_K_J_mol_K": -154.4, "parting": ["In–F 2.16 Å, order 0.38", "H–Si 1.92 Å, order 0.40"], "forming": ["In–Si 2.87 Å, order 0.31", "H–F 1.10 Å, order 0.53"], "other_bonds_between_the_two": ["In–Cl 2.57 Å, order 0.38"], "charge_on_the_first_reactants_atoms_e": -0.1, "structure_Å": "In 0.00 0.00 0.00; F -1.54 0.88 0.73; F 0.25 -0.70 -1.77; F 1.59 1.46 0.21; Cl 3.43 -2.18 1.64; Si 1.87 -0.92 1.97; H 1.90 0.70 0.94; Cl 0.12 -2.12 1.44; Cl 1.67 -0.67 3.98"}], "lowest_complexes_found": [{"what": "the products' complex", "enthalpy_over_the_free_reactants_at_298_K_kJ_mol": {"ωB97M-V": -60.5, "PW6B95-D3(BJ)": -63.8, "PBE0-D3(BJ)": -72.7, "r²SCAN-D4": -67.4, "range": "12.2 kJ/mol, 18% of their mean size", "signs": "agree"}, "entropy_at_298_K_J_mol_K": -135.7, "parting": ["In–F 2.34 Å, order 0.28", "H–Si 4.13 Å, order 0.00"], "forming": ["In–Si 2.50 Å, order 0.90", "H–F 0.99 Å, order 0.76"], "other_bonds_between_the_two": ["F–H 1.48 Å, order 0.19"], "charge_on_the_first_reactants_atoms_e": -0.21}, {"what": "the reactants' complex", "enthalpy_over_the_free_reactants_at_298_K_kJ_mol": {"ωB97M-V": -48.1, "PW6B95-D3(BJ)": -46.8, "PBE0-D3(BJ)": -44.0, "r²SCAN-D4": -49.3, "range": "5.3 kJ/mol, 11% of their mean size", "signs": "agree"}, "entropy_at_298_K_J_mol_K": -142.4, "parting": ["In–F 1.95 Å, order 0.76", "H–Si 1.46 Å, order 0.95"], "forming": ["In–Si 3.56 Å, order 0.00", "H–F 2.58 Å, order 0.00"], "other_bonds_between_the_two": ["In–Cl 2.63 Å, order 0.32"], "charge_on_the_first_reactants_atoms_e": -0.25}]}], "rates": {"°C": [100, 200, 300, 400], "log10_rate_constant_cm3_per_molecule_and_s": {"ωB97M-V": [-26.5, -23.9, -22.2, -21.0], "PW6B95-D3(BJ)": [-25.8, -23.4, -21.8, -20.7], "PBE0-D3(BJ)": [-24.3, -22.2, -20.8, -19.8], "r²SCAN-D4": [-24.2, -22.1, -20.7, -19.7], "CCSD(T)": [-26.9, -24.3, -22.5, -21.3], "range": [2.7, 2.2, 1.8, 1.6]}, "ωB97M-V_log10_chance_per_collision": [-16.9, -14.4, -12.7, -11.6], "ωB97M-V_limited_at_300_°C_by": "a saddle", "ωB97M-V_tunnelling_factor_at_the_highest_saddle": [1.1, 1.1, 1.1, 1.0]}, "run_times": ["search over shapes, conformers and spins, with the learned potential OrbMol-v2, 4 runs (2 to 7 atoms): 12 to 26 s each on 4 vCPUs (AMD EPYC).", "ωB97X-D3(BJ) relaxations and vibrations, and single points in four functionals, in PySCF, 2 runs (2 to 4 atoms): 10 to 51 s each on 4 vCPUs (AMD EPYC).", "ωB97X-D3(BJ) relaxations and vibrations, and single points in four functionals, in PySCF, 2 runs (5 to 7 atoms): 83 to 345 s each on 8 vCPUs (AMD EPYC, Intel Xeon).", "search for a reaction's path, with the learned potential OrbMol-v2, 2 runs (9 atoms): 182 to 443 s each on 16 vCPUs (AMD EPYC, Intel Xeon).", "ωB97X-D3(BJ) saddle search and vibrations, and single points in four functionals, in PySCF (9 atoms): 2,498 s on 8 vCPUs (Intel Xeon).", "ωB97X-D3(BJ) relaxation of a complex, its vibrations, and single points in four functionals, in PySCF, 2 runs (9 atoms): 821 to 961 s each on 8 vCPUs (Intel Xeon).", "CCSD(T) in a triple-zeta basis, and MP2 in that and a quadruple-zeta one, in PySCF, 2 runs (7 to 9 atoms): 852 to 1,933 s each on 16 vCPUs (AMD EPYC).", "CCSD(T) in a triple-zeta basis, and MP2 in that and a quadruple-zeta one, in PySCF, 3 runs (2 to 5 atoms): 4 to 143 s each on 4 vCPUs (AMD EPYC)."]}